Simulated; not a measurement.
{"series": "Thermal ALD from MoO2Br2 and O2", "what_changes": "the film or its face", "about": "These values are gathered from the members' own records, and the series may have further members that aren't given here. A pair of members is compared in the methods that have both. The methods disagree on it if two put it in opposite orders, each by more than any stated margin, and it's otherwise too close to tell if one is within that margin. Signs are counted likewise. A percentage is null where the mean size is within the margin. Agreement between methods doesn't show that they're right.", "quantities": [{"quantity": "the width of the film's window of self-limited growth up to 400 °C, in K (25 for each temperature in it)", "methods_and_checks": ["Our own mean-field simulations of thermal ALD on one face of the film, every 25 °C from 50 to 650 °C, with rate constants from plane-wave DFT: rev-vdW-DF2's structures and vibrations, and each functional's single points. Doses are 10 Pa of the precursor for 2 s and 100 Pa of each co-reactant for 10 s. optB88-vdW is close kin to rev-vdW-DF2, and RPBE has no dispersion, which can give a molecule a false barrier to landing. The model has only the film's own surface and buries free carbon only where a quantity says so, so it can miss the decomposition that ends a real window. It assumes that by-products never return, so that an uphill cycle can run, that a dose of Si or B limits itself, and that just one layer of a compound film can react in a cycle, and mixes freely. It also assumes that H and a co-reactant's own species don't crowd the precursor's, though in DFT's layers they do. Many windows rest on that, so a note gives rev-vdW-DF2's value with shared crowding where it differs. Each cycle has its own list of steps, whose choice can change a carbon-bearing precursor's growth hundreds of times, and decide whether there is any. A full layer can jam, since a step's products need their whole size in it, which can give a false lack of growth. Growth can be very sensitive to those sizes: making one residue 7% smaller cut one cycle's a hundredfold, and giving fragments that differ only in H their own sizes, in place of one, moved some onsets by over 200 K, in several functionals alike. Growth counts as the film's where it's near its composition, the precursor doesn't go on depositing with its residues, and no one foreign solid stays favoured, with over one atom a nm² of its foreign elements on the face, through all the doses (in unlimited growth, the precursor's) of the last cycle, or of most of the last ones where they swing. One usually is after some dose, so a real film may be impure. Growth doesn't count as self-limited where a longer dose of the precursor, or of a co-reactant with Al or Zn, was found to raise the deposit steeply, to several layers. All four functionals put every checked deposition from a halide, a carbonyl or RuO4 too far uphill, by about half of its enthalpy's mean size, so a lack of growth, or etching, may be false even where they agree. This model missed our pass mark against published processes (70% of each outcome right, and temperatures within 50 K, better than guessing their median and 75% in order). So did an earlier version, whose cases guided its changes. It ran at its own doses, on flat faces, and is fitted to no case, but wasn't built blind to any. Growth counted, self-limited or not, at any temperature that the paper tried, unless one foreign solid stayed favoured. The figures are rev-vdW-DF2's. Its new cases are too few for a pass. Of 6 processes that grew the metal, it grew it in 3, but all of those are just old cases with one more dose. In 6 that grew an oxide or a nitride, it grew no metal, but nothing else either. For 7 precursors, its temperatures of decomposition were a mean 219 K from the published ones (42% of the absolute temperature; +162 K with its sign), or 120 K (23%; +40 K) if their carbon can become graphite, against 85 K for guessing their median. Many of the published ones are only upper bounds, and one is disputed. On the old cases, which are no test of the changes, it grew the metal in 19 of the 24 that did (RPBE in 4, and rev-vdW-DF2 in 2 if every adsorbate crowds every other), and wrongly in 3 of the 11 that didn't. It was off by 78 K (16%; +58 K) in 18 lowest reported temperatures of growth, against 47 K for guessing, and by 267 K (50%; +255 K) in 8 of decomposition, or 126 K (24%; +37 K) with graphite, against 86 K. Temperatures outside 50 to 650 °C count as those ends, and without graphite 9 of the 15 precursors didn't decompose below 650 °C. Most of the processes that grew the metal burn the ligands of Ru, Rh or Ir, and none confirms the model's growth from a chloride, or of a silicide or an aluminide. The model also missed our pass mark on published processes for Co, Cu, Ni, Pt, W and four nitrides, with no silicide or aluminide among them. They were listed beforehand, but the model was then changed after runs on closely related cycles, and a few weren't calculated. In rev-vdW-DF2 it grew the metal in 13 of 15 that did (7 if every adsorbate crowds every other, and 4 in RPBE), though two of those were only a Cu precursor's own decomposition. The count stayed at 13 until more of nitrogen's steps were added, which made it 14, but that came after these results had been seen, so the gain is no test. It grew the metal in just 2 of 12 more that had been set aside as poorer tests. It grew a conducting nitride in 2 of 10 that did, and only from 450 °C. Of 28 that gave an oxide, another nitride or nothing, it wrongly grew the conductor in 11 (4 with that crowding), and nothing in 14. With O₂ or O₃ as the only co-reactant, all 12 processes of Co, Cu, Ni and W really gave oxides, but it gave the metal in 7. It was off by a mean 122 K (23% of the absolute temperature; +89 K with its sign) in 11 lowest reported temperatures of growth, most of all on the nitrides, against 79 K for guessing their median. In 11 temperatures of decomposition, many only bounds and none on Cu or Ni, it was off by 264 K (51%; +264 K), or 135 K (26%; +84 K) with graphite, against 66 K. Those figures count as 650 °C the 2 that didn't grow below that, and the 7 that didn't decompose (1 with graphite)."], "members": [{"member": "Mo(110)", "note": "Near or below the simulated amounts of O*, DFT's layers rebuild the face or react, so their saturation is unsure, and a real face may go on reacting.", "rev-vdW-DF2": 0.0, "r²SCAN+rVV10": 0.0, "optB88-vdW": 0.0, "RPBE": 0.0}, {"member": "Mo(111)", "note": "MoO2 or MoO2Br or MoO3 leaves as fast as its vapour pressure in the model allows at 625 to 650 °C in rev-vdW-DF2; 525 to 550 °C in r²SCAN+rVV10; 500 to 525 °C in optB88-vdW; 350 to 375 and 625 to 650 °C in RPBE. That rate is an upper bound, and the pressure can be several powers of ten off, so any etching, onset or end of growth there is unsure. Up to 400 °C the film is etched as MoO3 in only some functionals (350 to 400 °C in RPBE), so that may be their error. At 350 °C that gas's vapour pressure is about 1e-16 Pa in rev-vdW-DF2, 1e-20 Pa in r²SCAN+rVV10, 1e-17 Pa in optB88-vdW and 1e-5 Pa in RPBE. In rev-vdW-DF2 at 300 to 650 °C the cycles leave over 1.5 units of adsorbed oxide on each nm². Its crowding is from DFT's layers, which from 5 or 6 units a nm² are two storeys of linked oxide, so a real face may go on oxidising. Those curves are unsure among O*, and any oxyhalides keep their footprints. Near or below the simulated amounts of O*, DFT's layers rebuild the face or react, so their saturation is unsure, and a real face may go on reacting.", "rev-vdW-DF2": 0.0, "r²SCAN+rVV10": 0.0, "optB88-vdW": 0.0, "RPBE": 0.0}, {"member": "Mo(321)", "note": "In the model all sites are alike, and each fragment and top has the best place that was found, so on this face every site can act as the step's edge, and the terraces have no paths of their own. Near or below the simulated amounts of O*, DFT's layers rebuild the face or react, so their saturation is unsure, and a real face may go on reacting.", "rev-vdW-DF2": 0.0, "r²SCAN+rVV10": 0.0, "optB88-vdW": 0.0, "RPBE": 0.0}], "agreement": {"margin": 25.0, "all methods but RPBE": {"on_each_member's_sign": {"agree": 0, "disagree": 0, "too_close_to_tell": 3}, "on_each_pair's_order": {"agree": 0, "disagree": 0, "too_close_to_tell": 3}}, "all methods": {"on_each_member's_sign": {"agree": 0, "disagree": 0, "too_close_to_tell": 3}, "on_each_pair's_order": {"agree": 0, "disagree": 0, "too_close_to_tell": 3}}, "r²SCAN+rVV10 against rev-vdW-DF2": {"on_each_member's_sign": {"agree": 0, "disagree": 0, "too_close_to_tell": 3}, "on_each_pair's_order": {"agree": 0, "disagree": 0, "too_close_to_tell": 3}, "mean_difference": 0.0, "mean_absolute_difference_as_percent_of_the_mean_size": null, "mean_absolute_difference_in_changes_between_members_as_percent_of_their_mean_size": null}, "optB88-vdW against rev-vdW-DF2": {"on_each_member's_sign": {"agree": 0, "disagree": 0, "too_close_to_tell": 3}, "on_each_pair's_order": {"agree": 0, "disagree": 0, "too_close_to_tell": 3}, "mean_difference": 0.0, "mean_absolute_difference_as_percent_of_the_mean_size": null, "mean_absolute_difference_in_changes_between_members_as_percent_of_their_mean_size": null}, "RPBE against rev-vdW-DF2": {"on_each_member's_sign": {"agree": 0, "disagree": 0, "too_close_to_tell": 3}, "on_each_pair's_order": {"agree": 0, "disagree": 0, "too_close_to_tell": 3}, "mean_difference": 0.0, "mean_absolute_difference_as_percent_of_the_mean_size": null, "mean_absolute_difference_in_changes_between_members_as_percent_of_their_mean_size": null}}}]}